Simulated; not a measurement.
{"formula": "NH4Sc(NH3)F4", "space_group": "C2", "property": "effective masses", "method": {"name": "r²SCAN+rVV10 without spin–orbit coupling or phonons, as the bare bands' conductivity masses, averaged over each edge's carriers at 300 K", "program": "The DFT code and BoltzTraP2 26.3.1"}, "notes": ["A carrier's mass is the harmonic mean over directions.", "The distance to the next band is the least at one k-point, among the states within 0.1 eV of the edge.", "A density-of-states mass gives the effective density of states at 300 K, and can lie under the conductivity mass where a band isn't parabolic.", "Values are capped at 50 mₑ. A heavier mass is only rough, and the interpolation's noise can make it far too light.", "The remaining notes are on the crystal's structure and ground state.", "The gap in r²SCAN+rVV10 is typically 20 to 30% too narrow, by our tests."], "caution": "Some of these results are doubtful; see the notes after them.", "values": {"electron_mass_mₑ": 6.7, "electron_masses_by_direction_mₑ": {"at 2° from c": 3.3, "at 2° from the normal to the bc plane": 11, "along b": 19}, "electron_density_of_states_mass_mₑ": 5.6, "effective_density_of_conduction_states_at_300_K_per_cm3": 3.4e+20, "conduction_bottom_at": "Γ", "distance_to_the_next_conduction_band_eV": 0.29, "hole_mass_mₑ": 3.6, "hole_masses_by_direction_mₑ": {"along a": 1.5, "along b": 7.1, "normal to the ab plane": "over 50"}, "hole_density_of_states_mass_mₑ": 5.1, "effective_density_of_valence_states_at_300_K_per_cm3": 2.9e+20, "valence_top_at": "Γ", "distance_to_the_next_valence_band_eV": 0.9}, "structure": {"cell": {"a": 10.205, "b": 6.719, "c": 7.66, "beta": 115.07}, "sites": [["Sc", "2a", 0, 0, 0], ["Sc", "2b", 0, 0.0038, 0.5], ["N", "4c", 0.0986, 0.5108, 0.3419], ["N", "4c", 0.2359, 0.0022, 0.053], ["H", "4c", 0.0195, 0.6031, 0.3443], ["H", "4c", 0.0601, 0.4368, 0.211], ["H", "4c", 0.1296, 0.4106, 0.4541], ["H", "4c", 0.1855, 0.5976, 0.3551], ["H", "4c", 0.2163, 0.6255, 0.8674], ["H", "4c", 0.217, 0.3833, 0.8597], ["H", "4c", 0.2367, 0.4956, 0.0597], ["F", "2a", 0, 0.2978, 0], ["F", "2a", 0, 0.714, 0], ["F", "4c", 0.0757, 0.011, 0.2922], ["F", "4c", 0.1335, 0.7901, 0.651], ["F", "4c", 0.1502, 0.2161, 0.6317]], "relaxed_in": "r²SCAN+rVV10", "starting_structure": "a guess, made by putting other elements into another crystal's structure, and relaxing or resizing it with learned potentials"}, "ground_state": {"method": "r²SCAN+rVV10", "program": "dft", "energy_above_hull_meV_per_atom": 0, "magnetic_order": "none"}, "notes_on_the_results": {"notes": ["Holes, whose edge lies at Γ: 1.47 mₑ along a, 7.08 along b and 65 normal to the ab plane, with a harmonic mean of 3.59. Their density-of-states mass, with all bands and valleys, is 5.11 mₑ. At the edge's own wavevector, the next band lies 1.00 eV lower. Among the states within 0.1 eV of the edge, that vertical distance falls to about 0.90 eV.", "The remaining notes are on the crystal's structure and ground state.", "The crystal's relaxation began in space group P1 with 28 atoms in the primitive cell, and ended within 0.03 Å of the higher symmetry of space group C2.", "Started from a learned potential's guess instead, DFT relaxes the crystal into another form, with space group P-1 and 8.72 Å³ per atom, which is 3 meV per atom lower."], "on_the_method": {"known_error": "We have no test on bands as narrow as its electrons' and holes', whose masses depend strongly on the functional, and whose real carriers often hop as small polarons."}}, "run_times": {"this_property": ["r²SCAN+rVV10 single point with band energies, 5 runs (28 atoms, 48 k-points): from 18 s (bands at 122 k-points) to 39 s (bands at 320 k-points) on 16 vCPUs (Intel Xeon), summing to 2.1 min.", "BoltzTraP2, band interpolation and Boltzmann transport (28 atoms, 4 bands, 542 irreducible k-points): 9 s on 4 vCPUs (Intel Xeon).", "Together these used 34 vCPU-minutes."]}}